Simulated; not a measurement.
{"formula": "Rb2Cu2MnS4", "space_group": "P4_2/mcm", "property": "magnetocrystalline anisotropy and orbital moments", "method": {"name": "r²SCAN with spin–orbit coupling, in the projected form, by second variation, summed by tetrahedra", "program": "dft", "known_error": "On 20 ferromagnetic metals in our tests, given their measured structures and orders, it had the measured easy direction for 16 and the anisotropy constant within a factor of two for 10, but another order can reverse its sign. r²SCAN has no unique form for spins that can tilt. On 60 random magnets with small cells, in the DFT code but with smearing, older PAW data and coarser k-meshes, the spin–orbit part in its multicollinear form, which we trust less, differed from the projected form's by a median of 21%, and had the other sign for 6. In the projected form, second variation came within 10% of self-consistent runs for 56 of the 58 of those that had both."}, "notes": ["The anisotropy is for 0 K, and includes the dipolar energy. We haven't tested the orbital moments against measurements.", "The remaining notes are on the crystal's structure and ground state.", "r²SCAN can give a metal moments that are too large, or that the real one lacks, and can choose the wrong order."], "caution": "The crystal's structure or ground state is in some doubt; see the notes after the results.", "structure": {"cell": {"a": 5.569, "c": 13.078}, "sites": [["Rb", "4i", 0.2572, 0.2572, 0], ["Cu", "4e", 0, 0.5, 0.25], ["Mn", "2b", 0, 0, 0.25], ["S", "8o", 0.2385, 0.2385, 0.3445]], "relaxed_in": "r²SCAN", "starting_structure": "a guess, made by putting other elements into another crystal's structure, and relaxing or resizing it with learned potentials"}, "values": {"anisotropy_constant_MJ_per_m3": 0.24, "anisotropy_energy_meV_per_magnetic_atom": 0.3, "easy_axis": "c", "direction_is_clear_of_the_k_point_error": true, "spin_magnetisation_T": 0.17, "orbital_moments_μB": {"spins along c": {"Cu": 0.022, "Mn": -0.02, "S": -0.004}, "spins along a": {"Cu": 0.018, "Mn": -0.003, "S": -0.002}}}, "ground_state": {"method": "r²SCAN", "program": "dft", "energy_above_hull_meV_per_atom": 15, "magnetic_order": "ferromagnetic"}, "notes_on_the_results": {"notes": ["Spin–orbit coupling is added to the collinear state by second variation. In r²SCAN the spin moments within atomic spheres are Cu −0.13, Mn 3.17, S −0.06 μB.", "The easy axis is c. Spins at right angles to it, along a, cost 0.302 meV per magnetic atom more, so K = 0.238 MJ/m³, to within about 0.009 from the k-points and how they are summed.", "In meV per magnetic atom, the energy along a less that along c is made of +0.312 from spin–orbit coupling in second variation with smearing, −0.013 from removing the smearing and +0.003 from the dipolar fields between the atoms (without a sample's shape). Half the change in each element's spin–orbit energy is Rb +0.001, Cu +0.285, Mn +0.120, S −0.107. That splits what two elements cause together equally between them, and would add up to the first part if second order were exact.", "Orbital moments are means over a site's atoms, projected on orthogonalised (Löwdin) atomic orbitals, in second variation, and positive where parallel to the atom's spin.", "The anisotropy field 2|K|/M would be 3.48 T and the hardness 3.18, but no field, magnetic hardness or energy product is given as a value where μ₀M is under 0.2 T.", "The dipolar part is summed over the spin density of the run without spin–orbit coupling. It leaves out each atom's field on itself, taking an atom to be all the points that lie nearest to it. With touching spheres as the atoms, it would be +0.005 meV per magnetic atom, in place of +0.003.", "In its projected form, r²SCAN sees the spin density only along the direction that is being tested, so a tilt of the spins away from that direction has no exchange field.", "The finest k-mesh has 1,176 points. The directions' energies are summed on it by tetrahedra, which have no smearing but converge more slowly with the k-mesh. The density, the spin and orbital moments and the elements' shares have a Gaussian smearing of 0.1 eV. The PAW data and the cutoff, of 528 eV, are the defaults of the DFT code.", "The remaining notes are on the crystal's structure and ground state.", "The Mn ions lie on a symmetry axis and, by a rough count from the net moment, may have their d level partly filled. Uniform strains that split it led to no clearly lower state, but no run started from a Jahn–Teller distortion that alternates from ion to ion. So r²SCAN could have missed a gap that needs such a distortion, or an order of the orbitals or charges."]}, "run_times": {"this_property": ["r²SCAN single point (18 atoms, 147 k-points, spin-polarised): 37 s on 4 vCPUs (Intel Xeon).", "NumPy and SciPy, dipolar sum over the spin density: 18 s on 4 vCPUs (Intel Xeon).", "r²SCAN single point with force-theorem magnetic anisotropy, continued from the converged state (18 atoms, 147 k-points, 1,176-point k-mesh for the non-self-consistent bands, spin-polarised): 5.6 min on 4 vCPUs (Intel Xeon).", "Together these used 26 vCPU-minutes."]}}